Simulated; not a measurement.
{"film": "amorphous InGaZnO₄ (cooled at 3 K/ps)", "defect": "one Cl in place of an O", "series": "Cl atoms in place of O in amorphous InGaZnO₄ (cooled at 3 K/ps), from site to site", "method": "Plane-wave PAW DFT in our DFT code, at the one k-point (¼, ¼, ¼) and at the film's own fixed lattice. r²SCAN found the structures, with the middle of a smooth cutoff at 330 eV in the searches and then at 540 eV. HSE06, DD-PBE0 and HISS are single points at those structures, at 510 eV. DD-PBE0 has 1/ε∞ = 0.275 of exact exchange, by the film's calculated ε∞, and HISS is a double range-separated hybrid. An even number of electrons was relaxed without spin, and then tested for a lower magnetic state in r²SCAN, but not in the hybrids. \"HSE06, relaxed\" is no single point, but has each structure converged again in HSE06. At each charge DFT relaxed starting structures about the site. Where a first round of those gave a form of the wanted sort, with an even number of electrons, a learned potential proposed more. The lowest form of that sort was taken, which needn't be the lowest in the cell. Where hops were searched, it then settled, step by step, into any lower minimum that it reaches with its charge kept, either over less than 0.2 eV or, if that minimum is no hop away, by a way no higher than its lowest hop. The film wasn't annealed about it. At +1 it's the ion Cl⁻ at the chosen O's site, or within 2.5 Å of it. At −1, r²SCAN searched for a form that traps two further electrons on metals, of which one lies within 4.2 Å of that site or of the ion. Where there is none, or the level (+1/−1) lies over the conduction edge, it's a shallow donor as far as this search shows, and any such trap is at most metastable. Its starts had the ion at or beside its site, so that form and level are for an ion that has had no time to diffuse away. Parting into a neutral vacancy and a distant ion is often lower, and is estimated apart, where both were calculated. That adds the vacancy's formation energy to that of the added ion that is its cell's lowest in r²SCAN, with no interaction or barrier. Charge 0 wasn't searched, since all three traps of one electron that we tested gave it to the band in a larger cell. A hop moves the defect by over 1.5 Å, or changes which anions are bonded to each other. It keeps its charge all the way, and in r²SCAN has a barrier back of at least 0.15 eV. Ways on which the charge leaves for a band weren't aimed at, and don't count. A move of under 2.5 Å counts only if the ion both loses a metal and gains one. Changing places with an O was hardly searched. A hop may only cross the void that it's in, and leaving that can take several times as much, so the lowest doesn't show how mobile it is. Its hops were aimed at places between the film's atoms. Most leave its own site vacant, though an O may move in. Those by way of a second vacancy, which may be far lower, weren't searched. A hop's barrier is r²SCAN's highest saddle over the start, with no zero-point energy or correction for images. Where it has several, those within 0.1 eV of that one were tested too, and some lower ones, as where its prefactor is large. Its rate adds the waiting time over any of them that lengthens the wait by a quarter or more in some method. An untested one may still be the slowest. A rate is along that one way, and counts no time in any minimum but the start. A hop's end may fall further. A single hop may be undone, so these aren't the activation energies of diffusion. Climbing-image nudged elastic bands (NEBs) ran towards the likeliest neighbouring minima. A saddle was sought at each hump, and any that converged was relaxed down both sides, until saddles, or NEBs with no hump, joined the two ends, or a few rounds had run. The lowest hops found are given, with each sort of end in turn. Rates are from harmonic transition-state theory with quantum modes and no thermal expansion, times Skodje and Truhlar's tunnelling factor for a parabolic barrier. A prefactor is one saddle's rate divided by exp(−barrier/kT), so it includes the zero-point energy, which the barrier leaves out. Every method's rate has r²SCAN's prefactor, in which any other mode within 15 cm⁻¹ of zero counts as 15. The modes are the whole cell's, at the lower cutoff. Structures and charges are r²SCAN's. A way that was still unjoined after a few rounds of NEBs was dropped, unless those put it under every joined hop, in which case more were run. In, Ga and Zn count as bonded to O, F or N within 2.65, 2.35 and 2.5 Å, and to Cl within 0.35 more. Two anions are bonded within 2.1 Å, or 2.3 with Cl. A metal's count of O leaves out an added O₂. Its bond to O is broken or made if it passes that length by 0.15 Å on both sides.", "film's_making": "The film is modelled by 8 cubic, periodic and stoichiometric cells of 168 atoms, with no surface and no hydrogen of their own. A learned potential cooled each from a melt, at 3 K/ps from 1,900 to 700 K, at no pressure. r²SCAN relaxed the cells to zero pressure, though a cube keeps a shear stress of about 1 GPa, and aged them: it put a vacancy (neutral, and +2) or a proton at each O, or a hydride beside each metal atom, relaxed, undid that and relaxed again, and kept any form that was over 0.04 eV lower with no O–O or metal–metal bond. A wider search can still find lower ones. A sputtered or ALD film isn't made so, and its structure may differ.", "known_errors": "At 14 sites of seven such defects in two compositions, r²SCAN's search was repeated with about twice the starts and paths. Two, of F and Cl in an O's place, found lower starts and hadn't ended. Of the others' 14 lowest barriers, eight stayed within 0.05 eV, and six fell, by 3 to 23%, so a lower hop is often missed. Converged again in cells four times as large, in r²SCAN at the lower cutoff, 13 barriers moved by 0.06 eV (root mean square; 4% of their mean), and one of them by about 20%. Another, which moves 26 atoms, didn't converge there. At the same structures, 94 r²SCAN barriers, none of them O₂'s, differed in VASP by 0.05 eV (root mean square; 4% of their mean), and the oxide ion's by 9%. Against the RPA at the same structures, 131 barriers of F, Cl, N₂ and the oxide ion differed by 8% in r²SCAN, 4% in HSE06, 5% in DD-PBE0 and 14% in HISS (root mean squares, over their mean of 1.3 eV). These defects' prefactors weren't tested, and nor was the harmonic approximation.", "lab_check": "We know of no measured barrier or rate that is surely this defect's, so these values are unchecked.", "cell": {"atoms": "In24 Ga24 Zn24 O96", "side_Å": 12.88, "film's_density_g/cm³": 5.88}, "site": "cell 5, site 91 (InGaZn), an O that was chosen at random, apart from its cell's others", "charges": [{"charge": "+1", "start": {"it_is": "a chloride ion", "its_anions": [{"atom": "Cl", "its_metals_(and_how_many_O_each_has)": "Zn at 2.43 Å (3 O), In at 2.54 Å (4 O)", "Bader_charge_e": -0.67}]}, "search": "18 relaxations at neighbouring places, 26 NEBs and 13 saddles, some of which may be the same", "hops": [{"hop": "Cl moves to another place", "its_move_Å": 2.92, "its_metals": {"kept": "none", "lost": "InZn", "gained": "Ga2Zn"}, "from_its_site_at_the_start_and_the_end_Å": [0.3, 3.2], "an_O_ends_within_1_Å_of_where_it_was": false, "saddles_on_the_way": 3, "at_the_highest": "a rearrangement on the way", "film's_change": {"furthest_move": "O by 3.04 Å", "move_over_0.5_Å": "3 O, 1 Cl, 2 In, 1 Ga and 1 Zn", "bonds_broken": "2 In–O, 2 Ga–O and 1 Zn–O", "bonds_made": "3 In–O, 1 Ga–O and 3 Zn–O"}, "saddle": {"its_unstable_mode_moves_most": "O", "its_anions": [{"atom": "Cl", "its_metals_(and_how_many_O_each_has)": "Zn at 2.57 Å (4 O), Zn at 2.61 Å (4 O), In at 2.69 Å (4 O)", "Bader_charge_e": -0.69}], "moving_O's_metals": "Ga at 1.85 Å (4 O), Zn at 2.05 Å (4 O), In at 2.56 Å (6 O)", "atoms_within_3.5_Å_of_the_moving_O_xyz": "O 0.00 0.00 0.00; Ga -0.23 -1.51 -1.04; Zn -1.33 1.04 1.16; Ga 1.64 1.52 -0.85; O 2.50 0.07 -0.14; In 1.76 0.06 1.85; O 0.35 1.89 2.05; Cl -2.62 0.43 -0.98; Zn -1.37 -1.67 1.88; O 0.24 2.74 -1.01; O 0.59 -1.67 2.35; O -0.66 -2.86 0.21; O 1.35 -2.08 -2.00; Ga 2.80 -1.52 -1.05; O -1.64 -2.01 -2.18; O -2.03 -0.02 2.77", "imaginary_wavenumber_cm⁻¹": 98}, "end": {"it_is": "a chloride ion", "its_anions": [{"atom": "Cl", "its_metals_(and_how_many_O_each_has)": "Ga at 2.42 Å (4 O), Zn at 2.47 Å (3 O), Ga at 2.60 Å (4 O)", "Bader_charge_e": -0.68}]}, "end_over_the_start_eV": {"r²SCAN": 1.06, "HSE06": 1.09, "DD-PBE0": 1.1, "HISS": 1.11, "HSE06, relaxed": 1.1}, "barrier_eV": {"r²SCAN": 2.11, "HSE06": 2.28, "DD-PBE0": 2.31, "HISS": 2.49, "HSE06, relaxed": 2.29}, "barrier's_range_across_methods": {"eV": 0.37, "percent_of_their_mean": 16}, "zero-point_change_eV": -0.05, "rates": {"100 °C": {"prefactor_THz": 48.0, "log10_of_the_rate_per_second": {"r²SCAN": -14.9, "HSE06": -17.1, "DD-PBE0": -17.6, "HISS": -19.9, "HSE06, relaxed": -17.3}, "range_in_decades": 5.0}, "250 °C": {"prefactor_THz": 39.0, "log10_of_the_rate_per_second": {"r²SCAN": -6.8, "HSE06": -8.4, "DD-PBE0": -8.7, "HISS": -10.4, "HSE06, relaxed": -8.5}, "range_in_decades": 3.6}, "400 °C": {"prefactor_THz": 36.0, "log10_of_the_rate_per_second": {"r²SCAN": -2.3, "HSE06": -3.5, "DD-PBE0": -3.8, "HISS": -5.1, "HSE06, relaxed": -3.6}, "range_in_decades": 2.8}}}], "barriers_of_the_other_hops_that_were_found,_in_r²SCAN_at_the_lower_cutoff_eV": [2.56, 3.14]}], "note_on_the_runs": "A run of rough relaxations has up to four, with the time of all and the steps of the longest.", "run_times": ["rough r²SCAN relaxations of a search, in our DFT code, 5 runs (168 atoms): 624 to 3,928 s each on 4 vCPUs (AMD EPYC, Intel Xeon).", "rough r²SCAN bands, with their saddles and descents, in our DFT code, 26 runs (168 atoms): 295 to 3,184 s each on 4 vCPUs (AMD EPYC, Intel Xeon).", "r²SCAN saddle search and single point, in our DFT code (168 atoms): 458 s on 8 vCPUs (Intel Xeon).", "single points in HSE06, DD-PBE0, HISS, with the search for lower states, in our DFT code, 2 runs (168 atoms): 44 to 47 s each on one H100.", "HSE06 saddle search and single point, in our DFT code (168 atoms): 32 s on one H100.", "r²SCAN relaxation and single point, in our DFT code (168 atoms): 391 s on 8 vCPUs (Intel Xeon).", "HSE06 relaxation and single point, in our DFT code (168 atoms): 32 s on one H100.", "the whole cell's rough r²SCAN force constants, by finite differences, in our DFT code, 2 runs (168 atoms): 189 to 248 s each on one H100."]}